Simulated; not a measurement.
{"material": "C2/c Nb₂O₅(100) on P4/ncc Sr₃SiO₅(110)", "family": "junctions of semiconductors and insulators", "design": {"substrate": "Sr3SiO5", "film": "Nb2O5", "fit": 1}, "method": "One abrupt interface between two stoichiometric slabs in vacuum, at 0 K, with the film strained to the substrate. Indices are on the axes of each space group's standard setting. Each crystal was relaxed beforehand in r²SCAN+rVV10 in VASP. The learned potential PET-MAD ranked its faces and endings, and with D3 chose the arrangement, and but for magnetic metals and some other magnets set the film's thinning and inner displacements and each slab's far face, which DFT holds as they are. r²SCAN+rVV10 in our DFT code (PAW, 480 eV, dipole correction) relaxed up to 6 Å on each side of the interface, and the same atoms of each slab alone, for up to three pairs of endings. The values are those of the pair with the highest work of separation less the cost of its two cuts, which is the potential's less what the bare slabs gain in DFT. Band edges are those of the unstrained bulk crystals in HSE06, plus any spin–orbit shift from r²SCAN in VASP, lined up by the atoms' potentials in each slab's middle, and followed to the interface along any field there.", "check_against_measurements": {"summary": "The valence offsets were compared with published measurements on 103 pairs, whatever face was measured, and the conduction offsets on 40, many of them derived from measured gaps. They were 0.91 and 0.93 eV off (root mean square). Half of the valence offsets were within 0.38 eV, but 19 missed by over 1 eV, and the worst by 3.9 eV. Sorted afterwards, those with a face that is said to be made neutral by a partly filled plane, or with a warning of a field, did no better than predicting no change, and those with a gap of over 6 eV were about 1.2 eV off. The work and the dipole are unchecked. About a fifth of the library was added after this comparison: most of its magnets, ordered alloys and semimetals, every crystal of over 24 atoms, and those with Pr, Nd or a noble gas.", "properties": {"valence offset": {"bar": "missed, with a mean error in a change of 0.92 eV, against a bar of 0.35 and 1.76 for predicting no change", "least_change_taken_as_resolved": "0.95 eV"}, "conduction offset": {"bar": "missed, with a mean error in a change of 0.70 eV, against a bar of 0.35 and 1.42 for predicting no change", "least_change_taken_as_resolved": "0.95 eV"}}}, "known_limit": "Our DFT code often warns that a k-mesh, which is shifted off Γ, lacks the crystal's symmetry. For 107 bulk crystals with that warning, the HSE06 gaps were within 0.1 eV of VASP's. Its effect on the slabs is untested.", "warnings": ["Only those faces of Sr₃SiO₅ that have small cells were tried, so it may have one of lower energy.", "Nothing tests how far the two crystals would react in time, or whether this interface could be grown. Other faces, endings or oxygen contents can give very different values."], "caution": "Some of these results are doubtful; see the notes after them.", "substrate": {"formula": "Sr3SiO5", "space_group": "P4/ncc", "lattice_lengths_A": [6.902, 6.902, 10.787], "face": "(110)", "cells_in_the_ending": 1, "outer_planes_before_relaxing": "Sr₂O₂, Sr₂ at 0.6 Å, O₄ at 1.2 Å, Sr₄Si₄O₄ at 2.4 Å (the cut goes through a plane of Sr₄O₄, and leaves it partly filled, with Sr₂O₂)", "on_the_relaxed_bare_face": "each element's outermost atom lies at a depth of 0.0 Å for O, 0.2 Å for Sr and 2.3 Å for Si", "hse06_gap_eV": 5.61, "r2scan_rvv10_gap_without_spin_orbit_coupling_eV": 4.64, "spin_orbit_coupling_included": true, "bare_ionisation_energy_eV": 4.77, "bare_electron_affinity_eV": -0.84}, "film": {"formula": "Nb2O5", "space_group": "C2/c", "lattice_lengths_A": [12.77, 4.868, 5.545], "face": "(100)", "cells_in_the_ending": 1, "outer_planes_before_relaxing": "O₂, Nb₂ at 0.8 Å, O₂ at 1.2 Å, O₂ at 2.5 Å", "on_the_relaxed_bare_face": "each element's outermost atom lies at a depth of 0.0 Å for O and 0.8 Å for Nb", "note": "The lattice lengths are the unstrained crystal's, and the bare levels the strained film's.", "hse06_gap_eV": 4.11, "r2scan_rvv10_gap_without_spin_orbit_coupling_eV": 3.09, "spin_orbit_coupling_included": true, "bare_ionisation_energy_eV": 8.91, "bare_electron_affinity_eV": 4.8}, "fit": "4 cells of Nb₂O₅(100) on 1 of Sr₃SiO₅(110), with [010] along [1-10], in 105.3 Å² and 312 atoms; the film is strained by +0.3% and −2.7% in the plane and +0.9% along its normal", "values": {"valence_offset_eV": -1.47, "conduction_offset_eV": -2.98, "work_of_separation_J_per_m2": 1.62, "shortest_distance_across_A": 1.87, "interface_dipole_eV": 2.67, "alignment": "staggered (type II), with the lower conduction edge in Nb₂O₅ and the higher valence edge in Sr₃SiO₅"}, "standard_errors": {"work_of_separation_J_per_m2": 0.02, "valence_offset_eV": 0.3, "conduction_offset_eV": 0.3, "interface_dipole_eV": 0.11, "shortest_distance_across_A": 0.01}, "definitions": {"valence_offset_eV": "The film's valence edge less the substrate's.", "conduction_offset_eV": "The film's conduction edge less the substrate's.", "work_of_separation_J_per_m2": "The energy to part the interface into two relaxed slabs, with the film still strained.", "shortest_distance_across_A": "The shortest distance between an atom of the substrate and one of the film.", "interface_dipole_eV": "How far joining raises the film's levels against the substrate's, from where a common vacuum level puts them.", "standard_errors": "Rough allowances for tied endings, a field in a slab, charge in r²SCAN's bands or a semimetal's gap on the k-mesh. They aren't statistical, and leave out the method's own error."}, "search": ["the learned potential PET-MAD, with D3's dispersion, relaxed 32 placings of 2 pairs of endings, and has a work of separation of 1.68 J/m² for this one", "Sr₃SiO₅ ends, before relaxing and in one cell of its face, in Sr₂O₂, Sr₂ at 0.6 Å, O₄ at 1.2 Å, Sr₄Si₄O₄ at 2.4 Å (the cut goes through a plane of Sr₄O₄, and leaves it partly filled, with Sr₂O₂)", "Nb₂O₅ ends, before relaxing and in one cell of its face, in O₂, Nb₂ at 0.8 Å, O₂ at 1.2 Å, O₂ at 2.5 Å"], "other_endings": ["in the same DFT with Sr₃SiO₅ ending in Sr, Sr₂O₂ at 0.6 Å, Sr at 1.3 Å, O₄ at 1.8 Å (the cut goes through a plane of Sr₂, and leaves it partly filled, with Sr), which ranks 0.05 J/m² behind: valence offset −2.07 eV, conduction offset −3.58 eV, dipole +2.89 eV and work of separation 1.59 J/m², with a bare ionisation energy of 3.95 eV for Sr₃SiO₅ and Nb–O nearest across (its joined cell's furthest atom, of O, moved 1.14 Å; less sure, for states deep in a bare slab's gap)", "another pair of endings ties with the first, in this ranking or in the potential's alone, so its values could have come first"], "bonding": "shortest distance across 1.87 Å (Nb–O, the film's atom first); contacts within 1.17 times their covalent radii and 0.7 Å of both atoms' shortest: Nb–O 2.8 per nm² at 1.87–2.18 Å, O–Sr 11.4 per nm² at 2.38–2.73 Å", "structure": {"cell_A": [[9.762, 0.0, 0.0], [0.0, 10.787, 0.0], [0.0, 0.0, 51.2]], "symbols": "Sr Sr O O Sr Sr O O O O O O O O Sr Sr Sr Sr Si Si Si Si O O O O O O O O Sr Sr Sr Sr Sr Sr O O O O Sr Sr O O O O O O O O Sr Sr Sr Sr Si Si Si Si O O O O O O O O Sr Sr Sr Sr Sr Sr O O O O Sr Sr O O O O O O O O Sr Sr Sr Sr Si Si Si Si O O O O O O O O Sr Sr Sr Sr Sr Sr O O O O Sr Sr O O O O O O O O Sr Sr Sr Sr Si Si Si Si O O O O O O O O Sr Sr Sr Sr O O O O Nb Nb O O O O O O Nb Nb O O O O Nb Nb O O O O O O Nb Nb O O O O Nb Nb O O O O O O Nb Nb O O O O Nb Nb O O O O O O Nb Nb O O O O Nb Nb O O O O O O Nb Nb O O O O Nb Nb O O O O O O Nb Nb O O O O Nb Nb O O O O O O Nb Nb O O O O Nb Nb O O O O O O Nb Nb O O O O Nb Nb O O O O O O Nb Nb O O O O Nb Nb O O O O O O Nb Nb O O O O Nb Nb O O O O O O Nb Nb O O O O Nb Nb O O O O O O Nb Nb O O", "substrate_atoms": 144, "positions_from_the_learned_potential_A": [[7.37, 10.73, 6.69], [7.28, 5.26, 6.7], [6.82, 2.92, 6.53], [7.82, 8.4, 6.52], [4.75, 2.41, 7.03], [0.11, 7.84, 7.02], [9.66, 4.8, 7.35], [5.17, 6.29, 7.53], [4.97, 10.26, 7.33], [9.49, 0.91, 7.54], [3.81, 4.11, 8.56], [8.55, 6.54, 8.91], [6.09, 1.14, 8.96], [1.08, 9.51, 8.57], [1.77, 2.73, 8.9], [3.11, 8.11, 8.9], [7.97, 2.67, 8.77], [6.67, 8.08, 8.73], [4.85, 0.07, 8.82], [9.75, 10.72, 8.81], [0.02, 5.46, 8.82], [4.9, 5.32, 8.8], [1.35, 6.38, 9.05], [6.3, 4.52, 9.15], [8.35, 9.92, 9.16], [3.52, 1.0, 9.06], [4.49, 6.31, 10.04], [9.68, 4.29, 9.95], [0.39, 0.93, 10.06], [4.95, 9.66, 9.93], [9.72, 8.13, 10.62], [4.92, 2.74, 10.62], [2.45, 0.07, 11.27], [7.27, 10.76, 11.25], [7.37, 5.36, 11.25], [2.43, 5.47, 11.27], [2.43, 2.98, 11.24], [7.24, 7.84, 11.28], [7.4, 2.45, 11.29], [2.45, 8.37, 11.24], [0.0, 2.7, 11.88], [4.88, 8.09, 11.88], [5.13, 4.4, 12.42], [0.25, 6.39, 12.42], [9.51, 9.79, 12.42], [4.63, 0.99, 12.42], [8.49, 4.4, 13.44], [3.61, 6.39, 13.44], [1.27, 0.99, 13.44], [6.15, 9.79, 13.44], [6.69, 2.7, 13.69], [7.95, 8.09, 13.69], [3.07, 2.7, 13.69], [1.81, 8.09, 13.69], [0.0, 0.0, 13.69], [4.88, 0.0, 13.69], [4.88, 5.39, 13.69], [0.0, 5.39, 13.69], [6.15, 6.39, 13.94], [1.27, 4.4, 13.94], [3.61, 9.79, 13.94], [8.49, 0.99, 13.94], [9.51, 6.39, 14.96], [4.63, 4.4, 14.96], [5.13, 0.99, 14.96], [0.25, 9.79, 14.96], [4.88, 8.09, 15.5], [0.0, 2.7, 15.5], [7.32, 0.08, 16.13], [2.44, 10.71, 16.13], [2.44, 5.32, 16.13], [7.32, 5.47, 16.13], [7.32, 2.98, 16.13], [2.44, 7.81, 16.13], [2.44, 2.42, 16.13], [7.32, 8.37, 16.13], [4.88, 2.7, 16.76], [0.0, 8.09, 16.76], [0.25, 4.4, 17.3], [5.13, 6.39, 17.3], [4.63, 9.79, 17.3], [9.51, 0.99, 17.3], [3.61, 4.4, 18.32], [8.49, 6.39, 18.32], [6.15, 0.99, 18.32], [1.27, 9.79, 18.32], [1.81, 2.7, 18.57], [3.07, 8.09, 18.57], [7.95, 2.7, 18.57], [6.69, 8.09, 18.57], [4.88, 0.0, 18.57], [0.0, 0.0, 18.57], [0.0, 5.39, 18.57], [4.88, 5.39, 18.57], [1.27, 6.39, 18.82], [6.15, 4.4, 18.82], [8.49, 9.79, 18.82], [3.61, 0.99, 18.82], [4.63, 6.39, 19.84], [9.51, 4.4, 19.84], [0.25, 0.99, 19.84], [5.13, 9.79, 19.84], [9.73, 8.1, 20.35], [4.96, 2.68, 20.41], [2.41, 0.01, 21.06], [7.33, 10.71, 21.1], [7.33, 5.36, 21.06], [2.39, 5.45, 20.95], [2.52, 2.91, 20.97], [7.37, 7.84, 20.99], [7.31, 2.4, 21.01], [2.36, 8.33, 20.92], [9.73, 2.67, 21.68], [4.88, 8.08, 21.66], [5.18, 4.35, 22.21], [0.18, 6.33, 22.07], [9.49, 9.88, 22.12], [4.98, 1.18, 22.85], [8.42, 4.42, 23.19], [3.5, 6.29, 23.06], [1.35, 0.97, 23.24], [6.24, 9.63, 23.23], [6.68, 2.78, 23.64], [8.08, 8.04, 23.49], [3.17, 2.8, 23.33], [1.73, 8.08, 23.35], [9.73, 0.06, 23.44], [4.97, 10.54, 23.65], [4.89, 5.46, 23.39], [9.74, 5.34, 23.37], [6.06, 6.59, 23.45], [1.19, 4.22, 23.52], [3.62, 9.73, 23.2], [8.59, 1.22, 23.64], [0.05, 6.35, 24.62], [4.65, 4.6, 24.73], [4.86, 10.59, 25.29], [0.18, 9.78, 24.63], [5.15, 8.04, 25.35], [0.16, 2.68, 25.36], [2.4, 10.63, 25.46], [2.42, 5.49, 25.41], [2.76, 7.96, 25.63], [2.69, 2.37, 25.64], [6.5, 4.53, 44.68], [1.27, 7.23, 44.68], [7.42, 5.98, 43.86], [0.35, 8.68, 43.87], [8.56, 7.59, 43.91], [8.96, 4.89, 43.91], [0.92, 8.58, 42.07], [6.85, 5.89, 42.07], [9.08, 6.65, 40.72], [8.46, 3.95, 40.73], [0.28, 8.12, 40.33], [7.5, 5.42, 40.33], [1.08, 4.56, 39.51], [6.69, 7.26, 39.51], [9.13, 8.27, 38.42], [8.4, 5.58, 38.42], [0.16, 4.71, 37.58], [7.61, 7.41, 37.58], [1.18, 6.15, 37.2], [6.6, 8.84, 37.2], [8.3, 6.95, 35.85], [9.24, 4.26, 35.85], [6.6, 5.07, 34.51], [1.18, 7.77, 34.51], [7.61, 6.51, 34.12], [0.16, 9.2, 34.12], [8.4, 8.34, 33.29], [9.13, 5.64, 33.29], [6.71, 6.63, 32.19], [1.07, 9.34, 32.18], [7.51, 8.5, 31.43], [0.27, 5.8, 31.47], [8.45, 4.56, 30.95], [9.08, 7.25, 30.95], [1.03, 5.2, 29.79], [6.7, 8.07, 29.7], [8.97, 8.91, 28.08], [8.42, 6.16, 28.26], [0.27, 5.16, 28.12], [7.46, 7.82, 28.05], [1.11, 6.61, 27.34], [6.56, 3.98, 26.99], [6.5, 9.93, 44.68], [1.27, 1.83, 44.68], [7.42, 0.59, 43.86], [0.35, 3.28, 43.87], [8.56, 2.2, 43.91], [8.96, 10.29, 43.91], [0.92, 3.19, 42.07], [6.85, 0.49, 42.07], [9.08, 1.26, 40.72], [8.46, 9.35, 40.73], [0.28, 2.73, 40.33], [7.5, 0.03, 40.33], [1.08, 9.96, 39.51], [6.69, 1.86, 39.51], [9.13, 2.88, 38.42], [8.4, 0.18, 38.42], [0.16, 10.11, 37.58], [7.61, 2.02, 37.58], [1.18, 0.75, 37.2], [6.6, 3.45, 37.2], [8.3, 1.56, 35.85], [9.24, 9.65, 35.85], [6.6, 10.46, 34.51], [1.18, 2.37, 34.51], [7.61, 1.11, 34.12], [0.16, 3.81, 34.12], [8.4, 2.95, 33.29], [9.13, 0.25, 33.29], [6.69, 1.23, 32.16], [1.07, 3.94, 32.19], [7.51, 3.11, 31.44], [0.26, 0.43, 31.47], [8.45, 9.96, 30.94], [9.06, 1.87, 30.94], [1.04, 10.71, 29.79], [6.68, 2.74, 29.71], [8.92, 3.47, 27.67], [8.35, 0.85, 28.27], [0.18, 10.6, 28.17], [7.36, 2.5, 28.01], [0.94, 1.18, 27.11], [6.67, 9.3, 26.95], [1.61, 4.53, 44.68], [6.15, 7.23, 44.68], [2.54, 5.98, 43.86], [5.23, 8.68, 43.87], [3.68, 7.59, 43.91], [4.08, 4.89, 43.91], [5.8, 8.58, 42.07], [1.97, 5.89, 42.07], [4.2, 6.65, 40.72], [3.58, 3.95, 40.73], [5.16, 8.12, 40.33], [2.62, 5.42, 40.33], [5.96, 4.56, 39.51], [1.81, 7.26, 39.51], [4.25, 8.27, 38.42], [3.52, 5.58, 38.42], [5.04, 4.71, 37.58], [2.73, 7.41, 37.58], [6.06, 6.15, 37.2], [1.72, 8.84, 37.2], [3.42, 6.95, 35.85], [4.36, 4.26, 35.85], [1.72, 5.07, 34.51], [6.06, 7.77, 34.51], [2.73, 6.51, 34.12], [5.04, 9.2, 34.12], [3.52, 8.34, 33.29], [4.25, 5.64, 33.29], [1.82, 6.67, 32.19], [5.97, 9.37, 32.17], [2.6, 8.48, 31.28], [5.13, 5.77, 31.37], [3.62, 4.54, 30.94], [4.21, 7.26, 31.03], [5.75, 5.43, 29.53], [2.16, 7.98, 29.56], [4.22, 8.99, 27.65], [3.76, 6.24, 27.42], [5.31, 5.19, 27.74], [2.63, 7.95, 27.56], [6.31, 6.7, 26.92], [1.46, 4.04, 27.08], [1.61, 9.93, 44.68], [6.15, 1.83, 44.68], [2.54, 0.59, 43.86], [5.23, 3.28, 43.87], [3.68, 2.2, 43.91], [4.08, 10.29, 43.91], [5.8, 3.19, 42.07], [1.97, 0.49, 42.07], [4.2, 1.26, 40.72], [3.58, 9.35, 40.73], [5.16, 2.73, 40.33], [2.62, 0.03, 40.33], [5.96, 9.96, 39.51], [1.81, 1.86, 39.51], [4.25, 2.88, 38.42], [3.52, 0.18, 38.42], [5.04, 10.11, 37.58], [2.73, 2.02, 37.58], [6.06, 0.75, 37.2], [1.72, 3.45, 37.2], [3.42, 1.56, 35.85], [4.36, 9.65, 35.85], [1.72, 10.46, 34.51], [6.06, 2.37, 34.51], [2.73, 1.11, 34.12], [5.04, 3.81, 34.12], [3.52, 2.95, 33.29], [4.25, 0.25, 33.29], [1.81, 1.29, 32.18], [5.97, 3.97, 32.2], [2.58, 3.07, 31.22], [5.17, 0.38, 31.24], [3.64, 9.94, 30.94], [4.18, 1.85, 30.97], [5.72, 0.06, 29.38], [2.05, 2.61, 29.5], [4.12, 3.62, 27.88], [3.65, 0.8, 27.64], [5.36, 10.64, 27.51], [2.72, 2.46, 27.52], [6.29, 1.42, 26.84], [1.54, 9.47, 27.36]], "relaxed_positions_A": [[7.37, 10.73, 6.69], [7.28, 5.26, 6.7], [6.82, 2.92, 6.53], [7.82, 8.4, 6.52], [4.75, 2.41, 7.03], [0.11, 7.84, 7.02], [9.66, 4.8, 7.35], [5.17, 6.29, 7.53], [4.97, 10.26, 7.33], [9.49, 0.91, 7.54], [3.81, 4.11, 8.56], [8.55, 6.54, 8.91], [6.09, 1.14, 8.96], [1.08, 9.51, 8.57], [1.77, 2.73, 8.9], [3.11, 8.11, 8.9], [7.97, 2.67, 8.77], [6.67, 8.08, 8.73], [4.85, 0.07, 8.82], [9.75, 10.72, 8.81], [0.02, 5.46, 8.82], [4.9, 5.32, 8.8], [1.35, 6.38, 9.05], [6.3, 4.52, 9.15], [8.35, 9.92, 9.16], [3.52, 1.0, 9.06], [4.49, 6.31, 10.04], [9.68, 4.29, 9.95], [0.39, 0.93, 10.06], [4.95, 9.66, 9.93], [9.72, 8.13, 10.62], [4.92, 2.74, 10.62], [2.45, 0.07, 11.27], [7.27, 10.76, 11.25], [7.37, 5.36, 11.25], [2.43, 5.47, 11.27], [2.43, 2.98, 11.24], [7.24, 7.84, 11.28], [7.4, 2.45, 11.29], [2.45, 8.37, 11.24], [0.0, 2.7, 11.88], [4.88, 8.09, 11.88], [5.13, 4.4, 12.42], [0.25, 6.39, 12.42], [9.51, 9.79, 12.42], [4.63, 0.99, 12.42], [8.49, 4.4, 13.44], [3.61, 6.39, 13.44], [1.27, 0.99, 13.44], [6.15, 9.79, 13.44], [6.69, 2.7, 13.69], [7.95, 8.09, 13.69], [3.07, 2.7, 13.69], [1.81, 8.09, 13.69], [0.0, 0.0, 13.69], [4.88, 0.0, 13.69], [4.88, 5.39, 13.69], [0.0, 5.39, 13.69], [6.15, 6.39, 13.94], [1.27, 4.4, 13.94], [3.61, 9.79, 13.94], [8.49, 0.99, 13.94], [9.51, 6.39, 14.96], [4.63, 4.4, 14.96], [5.13, 0.99, 14.96], [0.25, 9.79, 14.96], [4.88, 8.09, 15.5], [0.0, 2.7, 15.5], [7.32, 0.08, 16.13], [2.44, 10.71, 16.13], [2.44, 5.32, 16.13], [7.32, 5.47, 16.13], [7.32, 2.98, 16.13], [2.44, 7.81, 16.13], [2.44, 2.42, 16.13], [7.32, 8.37, 16.13], [4.88, 2.7, 16.76], [0.0, 8.09, 16.76], [0.25, 4.4, 17.3], [5.13, 6.39, 17.3], [4.63, 9.79, 17.3], [9.51, 0.99, 17.3], [3.61, 4.4, 18.32], [8.49, 6.39, 18.32], [6.15, 0.99, 18.32], [1.27, 9.79, 18.32], [1.81, 2.7, 18.57], [3.07, 8.09, 18.57], [7.95, 2.7, 18.57], [6.69, 8.09, 18.57], [4.88, 0.0, 18.57], [0.0, 0.0, 18.57], [0.0, 5.39, 18.57], [4.88, 5.39, 18.57], [1.27, 6.39, 18.82], [6.15, 4.4, 18.82], [8.49, 9.79, 18.82], [3.61, 0.99, 18.82], [4.63, 6.39, 19.84], [9.51, 4.4, 19.84], [0.25, 0.99, 19.84], [5.13, 9.79, 19.84], [9.74, 8.09, 20.32], [4.96, 2.69, 20.39], [2.4, 0.01, 21.03], [7.34, 10.7, 21.07], [7.32, 5.36, 21.04], [2.4, 5.45, 20.93], [2.52, 2.9, 20.98], [7.37, 7.85, 21.0], [7.3, 2.4, 21.04], [2.37, 8.33, 20.94], [9.73, 2.67, 21.66], [4.88, 8.08, 21.65], [5.16, 4.34, 22.24], [0.18, 6.33, 22.07], [9.5, 9.89, 22.12], [4.98, 1.18, 22.91], [8.42, 4.42, 23.19], [3.5, 6.3, 23.08], [1.35, 0.97, 23.27], [6.25, 9.62, 23.27], [6.7, 2.78, 23.61], [8.1, 8.02, 23.44], [3.17, 2.8, 23.31], [1.73, 8.08, 23.32], [9.73, 0.06, 23.45], [4.97, 10.53, 23.68], [4.89, 5.46, 23.41], [9.75, 5.34, 23.38], [6.07, 6.58, 23.43], [1.19, 4.22, 23.52], [3.62, 9.71, 23.24], [8.59, 1.21, 23.65], [0.06, 6.34, 24.63], [4.67, 4.65, 24.79], [4.86, 10.56, 25.34], [0.17, 9.78, 24.64], [5.15, 8.01, 25.31], [0.15, 2.68, 25.32], [2.39, 10.62, 25.43], [2.41, 5.48, 25.4], [2.76, 7.96, 25.64], [2.71, 2.38, 25.65], [6.49, 4.57, 44.68], [1.26, 7.26, 44.68], [7.41, 6.01, 43.86], [0.34, 8.71, 43.86], [8.56, 7.62, 43.91], [8.95, 4.93, 43.91], [0.91, 8.62, 42.07], [6.84, 5.92, 42.07], [9.07, 6.68, 40.72], [8.45, 3.99, 40.73], [0.27, 8.15, 40.33], [7.49, 5.46, 40.33], [1.07, 4.6, 39.5], [6.68, 7.29, 39.51], [9.12, 8.31, 38.42], [8.39, 5.61, 38.41], [0.15, 4.75, 37.58], [7.6, 7.44, 37.58], [1.17, 6.18, 37.19], [6.59, 8.88, 37.19], [8.29, 6.99, 35.85], [9.23, 4.29, 35.85], [6.59, 5.1, 34.5], [1.17, 7.8, 34.51], [7.6, 6.54, 34.12], [0.16, 9.24, 34.12], [8.39, 8.38, 33.28], [9.13, 5.68, 33.29], [6.69, 6.66, 32.19], [1.06, 9.37, 32.19], [7.49, 8.51, 31.42], [0.27, 5.81, 31.45], [8.44, 4.58, 30.96], [9.07, 7.27, 30.95], [1.03, 5.21, 29.8], [6.7, 8.08, 29.71], [8.97, 8.89, 28.05], [8.42, 6.14, 28.25], [0.27, 5.15, 28.11], [7.47, 7.8, 28.05], [1.1, 6.6, 27.35], [6.55, 3.98, 27.0], [6.49, 9.96, 44.68], [1.26, 1.87, 44.68], [7.41, 0.62, 43.86], [0.34, 3.31, 43.86], [8.56, 2.23, 43.91], [8.95, 10.32, 43.91], [0.91, 3.22, 42.07], [6.84, 0.53, 42.07], [9.07, 1.29, 40.72], [8.45, 9.38, 40.73], [0.27, 2.76, 40.33], [7.49, 0.06, 40.33], [1.07, 9.99, 39.5], [6.68, 1.9, 39.51], [9.12, 2.91, 38.42], [8.39, 0.21, 38.41], [0.15, 10.14, 37.58], [7.6, 2.05, 37.58], [1.17, 0.79, 37.19], [6.59, 3.48, 37.19], [8.29, 1.59, 35.85], [9.23, 9.68, 35.85], [6.59, 10.5, 34.5], [1.17, 2.41, 34.51], [7.6, 1.15, 34.12], [0.16, 3.84, 34.12], [8.39, 2.98, 33.28], [9.13, 0.28, 33.29], [6.68, 1.26, 32.16], [1.06, 3.96, 32.2], [7.48, 3.12, 31.42], [0.25, 0.44, 31.46], [8.44, 9.97, 30.95], [9.05, 1.89, 30.95], [1.02, 10.71, 29.78], [6.68, 2.75, 29.71], [8.91, 3.46, 27.64], [8.35, 0.84, 28.26], [0.18, 10.58, 28.14], [7.36, 2.48, 28.0], [0.94, 1.18, 27.1], [6.68, 9.3, 26.96], [1.61, 4.57, 44.68], [6.14, 7.26, 44.68], [2.53, 6.01, 43.86], [5.22, 8.71, 43.86], [3.68, 7.62, 43.91], [4.07, 4.93, 43.91], [5.79, 8.62, 42.07], [1.96, 5.92, 42.07], [4.19, 6.68, 40.72], [3.57, 3.99, 40.73], [5.15, 8.15, 40.33], [2.61, 5.46, 40.33], [5.95, 4.6, 39.5], [1.8, 7.29, 39.51], [4.24, 8.31, 38.42], [3.51, 5.61, 38.41], [5.03, 4.75, 37.58], [2.72, 7.44, 37.58], [6.05, 6.18, 37.19], [1.71, 8.88, 37.19], [3.41, 6.99, 35.85], [4.35, 4.29, 35.85], [1.71, 5.1, 34.5], [6.05, 7.8, 34.51], [2.72, 6.54, 34.12], [5.04, 9.24, 34.12], [3.51, 8.38, 33.28], [4.24, 5.68, 33.29], [1.81, 6.7, 32.19], [5.96, 9.4, 32.17], [2.59, 8.5, 31.27], [5.13, 5.79, 31.34], [3.61, 4.56, 30.94], [4.2, 7.28, 31.02], [5.76, 5.43, 29.53], [2.12, 8.0, 29.58], [4.23, 8.97, 27.69], [3.74, 6.22, 27.43], [5.3, 5.16, 27.74], [2.64, 7.94, 27.55], [6.28, 6.7, 26.95], [1.46, 4.03, 27.08], [1.61, 9.96, 44.68], [6.14, 1.87, 44.68], [2.53, 0.62, 43.86], [5.22, 3.31, 43.86], [3.68, 2.23, 43.91], [4.07, 10.32, 43.91], [5.79, 3.22, 42.07], [1.96, 0.53, 42.07], [4.19, 1.29, 40.72], [3.57, 9.38, 40.73], [5.15, 2.76, 40.33], [2.61, 0.06, 40.33], [5.95, 9.99, 39.5], [1.8, 1.9, 39.51], [4.24, 2.91, 38.42], [3.51, 0.21, 38.41], [5.03, 10.14, 37.58], [2.72, 2.05, 37.58], [6.05, 0.79, 37.19], [1.71, 3.48, 37.19], [3.41, 1.59, 35.85], [4.35, 9.68, 35.85], [1.71, 10.5, 34.5], [6.05, 2.41, 34.51], [2.72, 1.15, 34.12], [5.04, 3.84, 34.12], [3.51, 2.98, 33.28], [4.24, 0.28, 33.29], [1.8, 1.32, 32.18], [5.96, 3.99, 32.2], [2.56, 3.08, 31.21], [5.16, 0.39, 31.2], [3.63, 9.97, 30.94], [4.17, 1.87, 30.96], [5.72, 0.07, 29.37], [2.02, 2.63, 29.52], [4.11, 3.6, 27.9], [3.64, 0.78, 27.66], [5.36, 10.62, 27.47], [2.72, 2.44, 27.52], [6.28, 1.42, 26.83], [1.56, 9.47, 27.36]], "largest_force_eV_per_A": 0.065}, "notes_on_the_results": {"warnings": ["Sr₃SiO₅'s bare levels, and so the dipole, are those of its partly filled plane, and may be far from a real surface's. So may the line-up, where the crystals hardly bond.", "The joined cell has rearranged, moving an atom of O in Sr₃SiO₅ by 1.4 Å, and another search could end elsewhere."]}, "run_times": ["structure search with the learned potential PET-MAD and D3 (312 atoms): 1,111 s on 16 vCPUs (AMD EPYC).", "r²SCAN+rVV10 potentials and edges of a bulk crystal in our DFT code, 2 runs (14 to 36 atoms): 8 to 10 s each on 16 vCPUs (AMD EPYC, Intel Xeon).", "HSE06 band edges of a bulk crystal in our DFT code (36 atoms): 8 s on 60 vCPUs (AMD EPYC).", "HSE06 band edges of a bulk crystal in our DFT code (14 atoms): 19 s on 16 vCPUs (Intel Xeon).", "r²SCAN+rVV10 relaxation of a slab in our DFT code, 5 runs (144 to 312 atoms): 169 to 1,512 s each on 16 vCPUs (Intel Xeon).", "r²SCAN+rVV10 single point of a slab in our DFT code, 5 runs (144 to 312 atoms): 82 to 352 s each on 16 vCPUs (Intel Xeon)."]}